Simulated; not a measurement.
{"formula": "FrMgPO4·6H2O", "space_group": "F-43m", "property": "Bader charges", "method": {"name": "r²SCAN, with Bader's analysis of the density", "program": "our DFT code", "known_error": "In our tests on over 100 crystals, our DFT code's and VASP's mean charges of an element differed by 0.01 e in the median, and by about 0.3 e at most, in perchlorates, where our DFT code's match a calculation with all the electrons."}, "notes": ["Sites are numbered by element in the order of the structure's list, and are given only where an element's atoms differ by 0.05 e or more.", "A Bader charge is not an oxidation state: in a salt it's usually smaller, and in an alloy it also counts how the atoms share the space.", "Our own script averages the atoms' charges, and gives any maximum of the density on a bond between two like atoms of a non-metal or metalloid to those atoms.", "The values leave out spin–orbit coupling.", "The remaining notes are on the crystal's structure and ground state.", "Nearly all the compounds of Fr from which the hull is built are copies of like elements' compounds, so a missing competing phase is likelier than usual.", "The gap in r²SCAN is typically 20 to 30% too narrow, by our tests."], "structure": {"cell": {"a": 10.033}, "sites": [["Fr", "4a", 0, 0, 0], ["Mg", "4c", 0.25, 0.25, 0.25], ["H", "48h", 0.1923, 0.1923, 0.5114], ["P", "4b", 0.5, 0.5, 0.5], ["O", "16e", 0.589, 0.589, 0.589], ["O", "24g", 0.0441, 0.25, 0.25]], "relaxed_in": "r²SCAN", "starting_structure": "a guess, made by putting other elements into another crystal's structure, with its cell estimated from like compounds, by learned potentials and a fit to DFT's volumes"}, "values": {"mean_charges_e": {"Fr": 0.92, "Mg": 1.79, "H": 0.65, "P": 3.86, "O": -1.43}, "charges_of_unlike_sites_e": {"O1": -1.54, "O2": -1.36}, "mean_basin_volumes_Å3": {"Fr": 43.7, "Mg": 4.6, "H": 1.6, "P": 2.9, "O": 17.5}}, "ground_state": {"method": "r²SCAN", "program": "our DFT code", "energy_above_hull_meV_per_atom": 0, "magnetic_order": "none"}, "notes_on_the_results": {"notes": ["The basins leave out 3% of the cell, where the density is under 0.001 electrons per bohr³."]}, "run_times": {"this_property": ["Our DFT code, r²SCAN single point with Bader charges (25 atoms, 6×6×6 k-mesh): 28 s on 4 vCPUs (Intel Xeon)."]}}